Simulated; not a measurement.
{"material": "amorphous As₃₃Ge₅Se₅₁.₅S₁₀.₅", "family": "chalcogenide glasses", "design": {"Ge": 5, "As": 33, "Sb": 0, "Si": 0, "Ga": 0, "chalcogens": {"Se": 83, "S": 17}}, "nominal_atomic_percent": {"As": 33, "Ge": 5, "Se": 51.46, "S": 10.54}, "method": "One small cell of this glass, which a learned potential quenched from the melt. r²SCAN-D3 in the DFT code relaxed the atoms without spin, in a cell whose volume the potential had set, and HSE06 was run on the result. A gap lies between a cell's highest filled and lowest empty levels at Γ. The gap without tail states leaves about four orbitals per hundred atoms out of each band. The formation energy is from the elements' crystals, with no correction. The quench is many orders of magnitude faster than any real melt's, and the glass has no hydrogen or pores, so a deposited film may be denser or lighter. This composition may crystallise or unmix when it is really melted. In tests r²SCAN-D3 lowered the potential's resting cells by 20 to 75 meV/atom, so the potential's structures are approximate.", "check_against_measurements": "None of these values has been checked against measurements.", "atoms_in_the_cell": {"As": 26, "Ge": 4, "S": 8, "Se": 40}, "shows_crystalline_order": false, "formation_energy_ev_per_atom": -0.068, "r2scan_gap_ev": 1.308, "r2scan_gap_without_tail_states_ev": 1.847, "hse06_gap_ev": 1.785, "hse06_gap_without_tail_states_ev": 2.376, "relaxation": {"converged": true, "steps": 53, "energy_change_ev": -2.495, "largest_force_left_ev_per_angstrom": 0.059}, "structure_from_the_learned_potential": {"cubic_cell_side_angstrom": 13.288, "positions_angstrom": {"As": [[4.52, 1.024, 2.476], [1.206, 11.31, 5.429], [5.74, 2.201, 12.286], [3.156, 12.931, 11.719], [12.374, 12.62, 4.703], [10.825, 11.149, 7.487], [2.147, 0.262, 2.086], [13.18, 3.318, 8.846], [1.041, 11.336, 9.135], [9.384, 2.094, 4.988], [12.572, 9.853, 2.549], [6.65, 7.909, 7.821], [8.294, 11.071, 7.545], [7.519, 4.453, 6.901], [11.471, 0.244, 9.913], [9.828, 5.983, 8.749], [9.138, 12.861, 2.456], [3.824, 8.013, 5.581], [6.316, 11.245, 3.572], [3.328, 1.326, 8.276], [11.958, 4.249, 1.817], [6.58, 7.794, 3.379], [8.704, 9.085, 1.11], [12.755, 3.793, 4.914], [6.346, 6.416, 1.289], [3.742, 9.333, 8.72]], "Ge": [[11.485, 8.502, 12.927], [2.944, 3.088, 5.561], [12.618, 5.485, 11.781], [6.172, 12.965, 9.784]], "S": [[8.135, 0.319, 4.348], [11.848, 5.467, 3.725], [11.41, 0.055, 7.617], [8.702, 8.883, 7.983], [5.27, 12.121, 11.642], [0.028, 2.739, 2.898], [3.459, 1.847, 12.154], [11.871, 7.461, 11.007]], "Se": [[3.98, 6.825, 1.045], [1.497, 4.98, 5.528], [10.288, 7.238, 1.254], [8.228, 3.924, 3.838], [9.668, 5.451, 6.426], [1.337, 9.585, 3.776], [1.04, 4.902, 10.22], [12.554, 12.25, 2.323], [10.742, 3.643, 9.513], [1.265, 1.934, 0.676], [12.34, 11.326, 10.483], [9.566, 1.618, 1.191], [4.953, 9.42, 2.69], [0.335, 5.552, 0.636], [4.103, 3.175, 3.473], [1.862, 1.126, 6.339], [2.079, 9.586, 10.462], [5.595, 9.559, 6.314], [3.283, 7.146, 7.776], [0.269, 9.339, 0.397], [0.425, 9.925, 7.248], [0.296, 1.404, 10.221], [4.537, 12.751, 4.304], [4.455, 3.29, 7.382], [5.514, 4.57, 11.883], [4.84, 12.749, 7.826], [7.592, 5.213, 9.25], [8.193, 2.154, 7.089], [10.827, 3.916, 11.88], [6.556, 1.993, 10.034], [7.705, 2.928, 1.76], [9.922, 10.252, 12.649], [8.31, 11.917, 9.786], [5.234, 6.264, 4.71], [7.044, 8.065, 12.978], [3.028, 11.866, 0.62], [7.052, 12.178, 1.444], [10.75, 10.912, 5.104], [5.732, 8.713, 9.909], [3.516, 4.87, 13.096]]}}, "structure_relaxed_by_dft": {"cubic_cell_side_angstrom": 13.288, "positions_angstrom": {"As": [[4.542, 0.644, 2.085], [0.936, 11.568, 5.477], [5.032, 2.439, 12.061], [3.058, 12.626, 11.502], [11.966, 12.386, 4.472], [10.484, 10.849, 7.416], [2.058, 0.303, 2.053], [12.613, 3.165, 9.134], [0.816, 11.033, 8.987], [10.108, 1.971, 5.296], [12.922, 9.481, 2.875], [6.152, 7.988, 7.635], [7.986, 11.081, 7.519], [8.425, 4.799, 6.688], [11.145, 13.161, 9.834], [9.57, 5.993, 9.573], [9.076, 0.514, 2.429], [3.785, 7.873, 5.114], [6.611, 11.217, 3.663], [3.948, 1.967, 7.964], [12.672, 2.971, 1.957], [6.777, 7.71, 2.964], [8.558, 8.758, 0.819], [0.281, 4.805, 5.408], [6.061, 6.245, 1.043], [3.294, 9.271, 8.39]], "Ge": [[11.558, 8.203, 13.28], [3.66, 3.276, 4.941], [12.636, 5.026, 12.39], [6.06, 13.054, 9.925]], "S": [[8.294, 0.834, 4.508], [12.524, 6.386, 4.501], [11.149, 13.024, 7.539], [8.242, 8.858, 7.765], [5.258, 12.285, 11.872], [13.167, 2.765, 4.116], [3.058, 1.597, 11.292], [12.092, 6.983, 11.494]], "Se": [[3.924, 7.214, 0.51], [2.452, 5.235, 4.368], [10.293, 7.307, 1.747], [9.836, 4.141, 4.108], [10.479, 5.931, 7.36], [1.785, 10.261, 3.686], [0.759, 4.469, 10.483], [12.131, 11.697, 2.22], [10.321, 3.524, 10.195], [1.342, 2.167, 0.76], [12.14, 11.05, 10.401], [8.1, 2.568, 1.378], [5.298, 9.542, 2.475], [0.01, 5.307, 1.354], [4.543, 2.943, 2.749], [2.372, 1.658, 6.11], [1.64, 9.125, 10.175], [5.198, 9.652, 6.108], [3.02, 7.096, 7.277], [0.422, 8.84, 0.702], [0.181, 9.828, 6.955], [13.173, 1.119, 10.208], [4.774, 12.74, 4.157], [5.4, 3.323, 6.563], [4.536, 4.64, 11.198], [4.702, 12.906, 7.981], [7.418, 5.271, 8.936], [8.959, 2.536, 7.36], [10.737, 3.58, 12.492], [6.547, 2.084, 10.188], [7.615, 3.803, 3.278], [10.027, 9.83, 12.509], [8.067, 11.817, 9.807], [5.673, 6.344, 4.639], [7.409, 7.288, 12.602], [2.194, 11.892, 0.357], [7.569, 12.1, 1.632], [10.443, 10.617, 5.023], [5.238, 8.85, 9.716], [3.038, 5.202, 12.96]]}}, "run_times": ["a learned potential's quench at 0.5 K/ps in LAMMPS, 4 melts to a run, 4 runs (399 to 400 atoms): 4,330 to 5,858 s each on 4 vCPUs (AMD EPYC, Intel Xeon).", "a learned potential's quench of 6 small cells in LAMMPS (79 atoms): 311 s on 4 vCPUs (AMD EPYC).", "r²SCAN-D3 relaxation, 6 runs (78 to 80 atoms): 118 to 769 s each on 16 vCPUs (AMD EPYC, Intel Xeon).", "r²SCAN-D3 single point, 6 runs (78 to 80 atoms): 12 to 29 s each on 16 vCPUs (AMD EPYC, Intel Xeon).", "HSE06 single point, 6 runs (78 to 80 atoms): 31 to 52 s each on 16 vCPUs (AMD EPYC, Intel Xeon)."]}